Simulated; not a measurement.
{"property": "nucleation of a metal on a surface: a small cluster, flat against heaped", "metal": "Ru", "atoms": 6, "substrate": "bare β-Si₃N₄(0001)", "series": ["Ru clusters on bare β-Si₃N₄(0001), by the number of atoms", "Clusters of 6 atoms on bare β-Si₃N₄(0001), by the metal", "Clusters of 6 Ru atoms, by the substrate"], "slab": "The slab was cut from the bulk crystal, with five atomic planes. Its lowest layers are held at the bulk's places, and their cut bonds are capped with H. Its top was annealed with the learned potential PET-MAD-S 1.6, and r²SCAN+rVV10 then chose among several forms. Its cell has 123 atoms. This is the cleaved face, whose threefold Si and twofold N atoms have states in the gap. The crystal's own narrow channels run straight through the slab, to its held back. So a structure in which the slab's atoms have moved far can count some of that gain as binding.", "method": "Plane-wave PAW DFT, with a dipole correction, a 2×2 k-mesh and 0.03 eV of Gaussian smearing, from which the energies are extrapolated to none. r²SCAN+rVV10 (cutoff 510 eV) chose the structures. PBEsol (510 eV) and rev-vdW-DF2 (510 eV) relaxed those again wherever they give a value, with no wider search. All are on r²SCAN+rVV10's lattice. HSE06+D3(BJ) (510 eV) gives single points on r²SCAN+rVV10's structures. In the DFT code each final energy had a search for lower electronic states with collinear spins, which doesn't try every magnetic order. There is no spin–orbit, zero-point or thermal term, and no vibrations were calculated. The free atom is in each method's lowest state, which needn't be the real atom's.", "search": "The learned potentials PET-MAD-S v1.6.0 and PET-OMat-S v1.0.0 (with D3) and a third one relaxed 590 random, grown and altered starts, and any that split or came within 4.3 Å of its periodic image was dropped. r²SCAN+rVV10 at 450 eV on a 1×1 k-mesh shifted off Γ began to relax 23 of their low structures, and went on with 5, of which 3 had the full settings. A potential also chose some of the relaxations' steps, but every structure here ends on DFT's own forces (at most 0.06 eV/Å, or 0.08 in the other relaxed methods).", "definitions": "A cluster is heaped if an atom sits on top of others, or stands over 1.2 Å above one and clearly further from the slab, so an upright one counts. Any other is called flat, and can be tilted, puckered or even three-dimensional. Either may be a saddle. One under which a bond of the slab has parted counts apart, as reacted. Reactions, alloying and defects weren't searched for. But for their difference, the energies are of the lower of flat and heaped, and a positive binding is a gain.", "known_errors": "This method missed our own marks against measurements. In r²SCAN+rVV10, dimers' binding on metals had a median error of 47% (0.09 eV; always guessing the measured median gives 34%), too strong in 6 of 14, with the right sign in 10 of 11 changes over 0.1 eV. Lone atoms' binding, nearly all on metals, had a median error of 26% (0.53 eV; always guessing the measured median gives 15%), too strong in 21 of 26, with the right sign in 48 of 62 changes over 0.1 eV. Whether the flat cluster of six is the lower gave the observed wetting in 50 of 59 pairs, and wrongly said 'wets' in 9 and 'does not wet' in 0, while guessing that metals alone are wetted gets 50. No nitride, silica or passivated face was among these. A search of twice the effort from another seed, on 25 random pairs of this sort, ended over 0.1 eV lower for 8 of 129 structures and as much higher for 1 (by at most 1.2 eV, or 11% of that one's binding against free atoms). It found 6 forms that the first hadn't, and missed 3. With a denser mesh (and a metal one layer thicker) or a wider sheet, the binding per atom of 12 clusters of four against free atoms moved by at most 0.09 eV (2%). Heaped less flat moved by at most 0.11 eV (10% of its mean size), but for one case whose new search missed the lowest heap, by 2.0 eV.", "doubts": ["Some of these results are doubtful; see the notes after them."], "energies_eV": {"heaped less flat, for the whole cluster (positive if flat is lower)": {"r²SCAN+rVV10": 1.13, "PBEsol": 0.81, "rev-vdW-DF2": 0.65, "HSE06+D3(BJ)": 1.9}, "binding per atom, against lone adatoms": {"r²SCAN+rVV10": 0.12, "PBEsol": 0.23, "rev-vdW-DF2": 0.28, "HSE06+D3(BJ)": -0.05}, "binding of the last atom, against a lone adatom": {"r²SCAN+rVV10": 0.18, "PBEsol": 0.28, "rev-vdW-DF2": 0.21}, "energy per atom over the bulk metal": {"r²SCAN+rVV10": 1.24, "PBEsol": 1.41, "rev-vdW-DF2": 1.31}, "binding per atom, against free atoms": {"r²SCAN+rVV10": 5.43, "PBEsol": 6.36, "rev-vdW-DF2": 5.85, "HSE06+D3(BJ)": 5.05}, "binding against two clusters, of 4 and 2 atoms": {"r²SCAN+rVV10": -0.1, "PBEsol": -0.29, "rev-vdW-DF2": -0.45, "HSE06+D3(BJ)": 0.32}, "binding against two clusters, of 3 and 3 atoms": {"r²SCAN+rVV10": -1.43, "PBEsol": -1.21, "rev-vdW-DF2": -1.26}}, "agreement_on_the_sign": {"heaped less flat, for the whole cluster (positive if flat is lower)": "all 4 methods agree", "binding per atom, against lone adatoms": "the methods disagree"}, "structures_in_r²SCAN+rVV10": {"surface_cell_ang": [[13.16, 0.0], [-6.58, 11.4]], "flat": {"shape": "three-dimensional", "raised_atoms": 0, "distances_between_neighbours_ang": [2.22, 2.48, 2.54, 2.55, 2.78, 3.15], "each_atom's_nearest_in_the_slab_ang": ["N 1.98", "N 2.00, N 2.02", "N 2.11, N 2.24, Si 2.37", "N 2.00", "N 1.95", "N 1.97"], "heights_over_the_clean_slab's_highest_atom_but_H_ang": [1.15, 0.52, 0.61, 1.18, 1.19, 1.17], "largest_move_of_a_slab_atom_but_H_ang": 0.52, "bader_charge_e": 1.28, "atoms'_Hirshfeld_moments_muB": [1.4, 0.9, -1.4, 1.4, 1.5, 1.5], "moment_of_the_cell_muB": 6.0, "highest_filled_and_lowest_empty_level_on_the_mesh_from_the_vacuum_eV": [-4.57, -3.92], "binding_within_the_cluster_lifted_off_and_frozen_eV": 11.31, "binding_of_that_frozen_cluster_to_the_slab_eV": 21.29, "distance_to_its_periodic_image_ang": 5.1, "atoms_from_its_middle_ang": ["Ru -4.68 -3.07 0.18", "Ru -3.17 -1.56 -0.45", "Ru -0.43 -1.15 -0.36", "Ru 2.11 0.63 0.21", "Ru 1.97 3.18 0.22", "Ru 4.20 1.97 0.20"], "nearest_slab_atoms_ang": ["N 2.53 4.34 -1.25", "N 5.05 0.89 -1.21", "N -5.92 -3.42 -1.31", "N 0.72 0.40 -1.21", "N -1.75 -2.74 -1.21", "N -3.73 0.22 -1.22", "Si 0.32 2.16 -1.11", "Si -1.98 0.37 -1.32", "Si 3.88 -0.38 -1.11", "Si 4.22 4.02 -1.13", "N 0.59 -1.93 -2.55", "Si -2.80 -4.22 -1.10", "Si -6.44 -1.81 -1.21", "Si -1.14 -2.05 -2.73", "N -1.65 -0.41 -2.84", "Si 1.31 -0.35 -2.69", "Si 1.60 4.30 -2.69", "Si 5.55 1.72 -2.62", "Si -5.31 -4.17 -2.71", "N 0.65 2.87 -2.67", "N 4.80 3.30 -2.65", "N 3.02 -0.49 -2.66", "N -3.58 -4.33 -2.68", "N -1.46 1.99 -1.00", "Si -4.85 0.46 -2.57"]}, "heaped": {"shape": "three-dimensional", "raised_atoms": 1, "distances_between_neighbours_ang": [2.21, 2.32, 2.33, 2.37, 2.47, 2.51, 2.82], "each_atom's_nearest_in_the_slab_ang": ["N 1.97", "N 1.94", "N 2.01", "N 1.96", "N 2.05", "Si 3.47"], "heights_over_the_clean_slab's_highest_atom_but_H_ang": [1.2, 1.18, 1.07, 1.16, 1.24, 2.77], "largest_move_of_a_slab_atom_but_H_ang": 0.46, "bader_charge_e": 0.53, "atoms'_Hirshfeld_moments_muB": [0.0, 0.1, 1.3, 0.7, 0.4, 1.5], "moment_of_the_cell_muB": 4.0, "highest_filled_and_lowest_empty_level_on_the_mesh_from_the_vacuum_eV": [-4.65, -4.01], "binding_within_the_cluster_lifted_off_and_frozen_eV": 14.39, "binding_of_that_frozen_cluster_to_the_slab_eV": 17.09, "distance_to_its_periodic_image_ang": 6.4, "atoms_from_its_middle_ang": ["Ru -2.76 -1.72 -0.23", "Ru 0.21 0.22 -0.26", "Ru -2.55 0.78 -0.37", "Ru 2.34 1.14 -0.27", "Ru 4.29 0.10 -0.20", "Ru -1.53 -0.52 1.33"], "nearest_slab_atoms_ang": ["N 0.21 -1.04 -1.74", "N 2.55 2.44 -1.73", "N -4.06 -1.48 -1.70", "N -2.23 2.25 -1.71", "N 4.40 -1.32 -1.67", "Si -0.98 -2.29 -1.60", "Si -0.54 2.01 -1.63", "Si 5.66 1.46 -1.60", "Si -4.55 0.19 -1.61", "N 6.82 0.01 -1.41", "Si 6.05 -1.37 -1.96", "Si 0.66 -0.21 -3.17", "Si 3.09 1.56 -3.15", "Si -3.55 -2.27 -3.15", "N 2.38 -0.01 -3.13", "N -1.82 -2.42 -3.15", "N -0.02 1.38 -3.19", "Si 1.73 3.85 -1.91", "Si -3.24 2.39 -3.10", "N 4.77 1.35 -3.15", "N -4.25 0.98 -3.15", "Si 3.38 -1.40 -3.10"]}}, "states_in_HSE06+D3(BJ)": {"flat": {"moment_of_the_cell_muB": 6.0, "highest_filled_and_lowest_empty_level_on_the_mesh_from_the_vacuum_eV": [-4.85, -3.44]}, "heaped": {"moment_of_the_cell_muB": 2.0, "highest_filled_and_lowest_empty_level_on_the_mesh_from_the_vacuum_eV": [-4.98, -3.58]}, "clean slab": {"band_edges_from_the_vacuum_on_a_3x3_mesh_through_Gamma_eV": [-6.75, -3.02]}, "D3's_part_of_heaped_less_flat_which_can_jump_with_coordination_eV": 0.31}, "lone_adatom": {"binding_against_the_free_atom_eV": {"r²SCAN+rVV10": 5.32, "PBEsol": 6.13, "rev-vdW-DF2": 5.57, "HSE06+D3(BJ)": 5.1}, "in_r²SCAN+rVV10": {"each_atom's_nearest_in_the_slab_ang": ["N 2.06, N 2.22"], "heights_over_the_clean_slab's_highest_atom_but_H_ang": [0.32], "largest_move_of_a_slab_atom_but_H_ang": 0.38, "bader_charge_e": 0.54, "atoms'_Hirshfeld_moments_muB": [2.0], "moment_of_the_cell_muB": 2.0, "highest_filled_and_lowest_empty_level_on_the_mesh_from_the_vacuum_eV": [-5.63, -4.34]}}, "free_atom's_unpaired_electrons": {"r²SCAN+rVV10": 4.0, "PBEsol": 4.0, "rev-vdW-DF2": 4.0, "HSE06+D3(BJ)": 4.0}, "bulk_metal_cohesive_energy_eV": {"r²SCAN+rVV10": 6.67, "PBEsol": 7.77, "rev-vdW-DF2": 7.16}, "clean_slab_in_r²SCAN+rVV10": {"band_edges_from_the_vacuum_on_a_3x3_mesh_through_Gamma_eV": [-6.19, -3.34]}, "other_runs": "Those of the lone adatom, the clean slab and the other references are in this pair's record of two atoms, and each smaller cluster's in its own.", "notes_on_the_results": {"doubts": ["The program questioned the state or energy of the flat cluster in HSE06+D3(BJ) (dispersion_reference_change) and the heaped cluster in HSE06+D3(BJ) (dispersion_reference_change, unconfirmed_state)."]}, "run_times": ["relaxations with a learned potential, and not DFT, 5 runs (129 atoms): 1 to 31 s each on one shared H100.", "search for a cluster's structures on the learned potential PET-MAD-S v1.6.0 (129 atoms): 2,439 s on 8 vCPUs (AMD EPYC).", "search for a cluster's structures on the learned potential PET-OMat-S v1.0.0 (129 atoms): 797 s on 8 vCPUs (Intel Xeon).", "r²SCAN+rVV10 points of a first look at a cluster, in the DFT code, 9 runs (129 atoms): 294 to 583 s each on 8 vCPUs (AMD EPYC).", "r²SCAN+rVV10 points of a first look at a cluster (first steps chosen on PET-OMat-S v1.0.0, corrected to them), in the DFT code, 4 runs (129 atoms): 373 to 530 s each on 8 vCPUs (AMD EPYC).", "r²SCAN+rVV10 points of a first look at a cluster (first steps chosen on PET-MAD-S v1.6.0, corrected to them), in the DFT code, 10 runs (129 atoms): 302 to 1,063 s each on 8 vCPUs (AMD EPYC).", "r²SCAN+rVV10 points that relax a cluster (first steps chosen on PET-MAD-S v1.6.0, corrected to them), in the DFT code, 3 runs (129 atoms): 131 to 664 s each on 8 vCPUs (AMD EPYC).", "r²SCAN+rVV10 points that relax a cluster, in the DFT code (129 atoms): 173 s on 8 vCPUs (AMD EPYC).", "r²SCAN+rVV10 points that relax a cluster (first steps chosen on PET-OMat-S v1.0.0, corrected to them), in the DFT code (129 atoms): 363 s on 8 vCPUs (AMD EPYC).", "r²SCAN+rVV10 points that relax a cluster, with the search for lower states (first steps chosen on PET-MAD-S v1.6.0, corrected to them), in the DFT code, 2 runs (129 atoms): 864 to 1,259 s each on 16 vCPUs (AMD EPYC).", "r²SCAN+rVV10 points that relax a cluster, with the search for lower states, in the DFT code (129 atoms): 698 s on 16 vCPUs (AMD EPYC).", "PBEsol points that relax a cluster, with the search for lower states (first steps chosen on PET-MAD-S v1.6.0, corrected to them), in the DFT code, 2 runs (129 atoms): 523 to 1,194 s each on 16 vCPUs (AMD EPYC, Intel Xeon).", "rev-vdW-DF2 points that relax a cluster, with the search for lower states (first steps chosen on PET-MAD-S v1.6.0, corrected to them), in the DFT code, 2 runs (129 atoms): 710 to 1,036 s each on 16 vCPUs (AMD EPYC).", "HSE06+D3(BJ) single point of a cluster on its slab, with the search for lower states, in the DFT code, 2 runs (129 atoms): 121 to 218 s each on one H200.", "r²SCAN+rVV10 single points of a cluster lifted off its slab, with the search for lower states, in the DFT code, 2 runs (6 atoms): 1,391 to 1,984 s each on 8 vCPUs (AMD EPYC)."]}